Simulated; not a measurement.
{"material": "amorphous Si₆₃Ta₃₀Y₇ oxide", "family": "silicate, aluminate and oxynitride glasses", "design": {"Al": 0, "Mg": 0, "Sr": 0, "La": 0, "Y": 7, "Sc": 0, "Ta": 30, "Ti": 0, "nitrogen": 0}, "nominal_atomic_percent": {"Si": 20.23, "Ta": 9.63, "Y": 2.25, "O": 67.9}, "method": "One small cell of this glass, which a learned potential quenched from the melt. r²SCAN in the DFT code relaxed the atoms without spin, in a cell whose volume the potential had set, and HSE06 was run on the result. A gap lies between a cell's highest filled and lowest empty levels at Γ, so tail and defect states count. The formation energy is from the elements' crystals and O₂ and N₂ molecules, with no correction. The quench is many orders of magnitude faster than any real melt's, and the glass has no hydrogen or pores, so a deposited film may be denser or lighter. This composition may crystallise or unmix when it is really melted.", "check_against_measurements": "None of these values has been checked against measurements.", "atoms_in_the_cell": {"O": 55, "Si": 16, "Ta": 8, "Y": 2}, "shows_crystalline_order": false, "formation_energy_ev_per_atom": -2.978, "r2scan_gap_ev": 3.866, "hse06_gap_ev": 4.973, "relaxation": {"converged": true, "steps": 12, "energy_change_ev": -0.204, "largest_force_left_ev_per_angstrom": 0.022}, "structure_from_the_learned_potential": {"cubic_cell_side_angstrom": 10.761, "positions_angstrom": {"O": [[0.542, 9.858, 3.382], [2.142, 1.314, 3.629], [7.689, 1.484, 6.47], [8.079, 4.081, 5.701], [0.912, 9.765, 10.739], [10.758, 3.382, 3.444], [3.196, 0.189, 0.545], [0.375, 1.309, 1.565], [9.662, 0.158, 7.663], [7.913, 9.451, 6.492], [1.573, 10.424, 8.138], [5.361, 6.232, 6.812], [4.55, 1.166, 2.594], [5.345, 10.036, 10.111], [8.668, 8.431, 2.516], [10.745, 4.06, 0.914], [9.404, 5.334, 9.348], [5.385, 4.558, 1.674], [5.231, 2.264, 0.374], [3.183, 8.717, 9.817], [4.415, 5.759, 9.263], [7.278, 10.738, 8.673], [7.144, 2.722, 2.231], [8.21, 6.884, 5.858], [6.504, 6.786, 2.479], [2.392, 6.072, 0.123], [9.57, 7.702, 7.905], [10.094, 5.355, 6.799], [3.091, 4.862, 7.176], [7.32, 3.969, 10.679], [5.176, 5.399, 4.303], [7.435, 7.922, 0.265], [4.016, 9.721, 7.594], [9.186, 0.805, 3.217], [7.995, 3.379, 8.258], [5.625, 8.009, 8.699], [0.99, 6.313, 8.573], [5.503, 0.733, 4.835], [8.923, 5.995, 1.606], [7.413, 10.648, 1.192], [1.147, 6.221, 2.397], [10.215, 8.699, 5.543], [6.993, 5.773, 8.789], [3.79, 3.288, 4.849], [9.636, 5.57, 4.187], [0.198, 1.648, 9.718], [9.263, 9.921, 10.194], [3.08, 0.953, 6.255], [1.939, 9.436, 5.743], [1.939, 3.651, 9.595], [2.764, 2.64, 1.165], [0.136, 0.622, 5.33], [3.812, 6.439, 2.39], [5.808, 3.43, 6.723], [2.452, 8.409, 1.509]], "Si": [[7.878, 7.277, 1.746], [2.655, 10.311, 6.923], [7.404, 3.061, 6.789], [7.932, 4.599, 9.339], [10.179, 6.194, 8.196], [5.599, 6.432, 8.393], [0.511, 9.804, 4.997], [2.486, 9.493, 0.309], [4.528, 9.16, 9.022], [6.298, 3.366, 1.047], [8.966, 5.447, 5.63], [2.478, 6.774, 1.574], [8.075, 0.114, 7.288], [8.965, 8.211, 6.441], [5.253, 5.783, 2.722], [3.965, 1.527, 1.135]], "Ta": [[0.203, 1.512, 3.572], [7.247, 9.74, 10.37], [0.001, 10.674, 9.166], [3.814, 1.463, 4.547], [1.052, 2.685, 0.348], [4.575, 4.664, 5.993], [2.536, 5.319, 9.091], [10.38, 5.142, 2.514]], "Y": [[6.971, 0.881, 3.148], [9.873, 9.984, 1.72]]}}, "structure_relaxed_by_dft": {"cubic_cell_side_angstrom": 10.761, "positions_angstrom": {"O": [[0.581, 9.873, 3.37], [2.116, 1.353, 3.65], [7.721, 1.532, 6.493], [8.025, 4.127, 5.685], [0.94, 9.812, 10.738], [10.669, 3.346, 3.422], [3.25, 0.139, 0.614], [0.373, 1.34, 1.555], [9.661, 0.206, 7.697], [7.95, 9.511, 6.456], [1.569, 10.425, 8.11], [5.405, 6.202, 6.826], [4.577, 1.176, 2.636], [5.373, 10.035, 10.103], [8.699, 8.365, 2.515], [0.074, 4.073, 0.91], [9.375, 5.377, 9.392], [5.38, 4.521, 1.698], [5.258, 2.225, 0.401], [3.201, 8.729, 9.827], [4.359, 5.784, 9.238], [7.279, 10.743, 8.667], [7.165, 2.714, 2.256], [8.205, 6.921, 5.814], [6.473, 6.784, 2.436], [2.334, 6.043, 0.104], [9.532, 7.719, 7.891], [10.012, 5.352, 6.839], [3.083, 4.884, 7.143], [7.326, 3.958, 10.706], [5.147, 5.441, 4.294], [7.459, 7.917, 0.262], [4.015, 9.705, 7.581], [9.195, 0.725, 3.213], [7.984, 3.433, 8.258], [5.626, 8.021, 8.703], [0.96, 6.312, 8.543], [5.557, 0.84, 4.863], [8.883, 5.923, 1.633], [7.397, 10.609, 1.181], [1.114, 6.202, 2.403], [10.24, 8.68, 5.524], [6.963, 5.799, 8.855], [3.818, 3.293, 4.834], [9.692, 5.583, 4.22], [0.202, 1.665, 9.7], [9.272, 9.943, 10.188], [3.084, 0.93, 6.225], [1.964, 9.411, 5.727], [1.987, 3.627, 9.548], [2.787, 2.603, 1.145], [0.142, 0.595, 5.318], [3.785, 6.419, 2.353], [5.789, 3.438, 6.738], [2.407, 8.372, 1.495]], "Si": [[7.869, 7.253, 1.74], [2.659, 10.301, 6.905], [7.39, 3.102, 6.796], [7.918, 4.619, 9.368], [10.141, 6.21, 8.209], [5.577, 6.438, 8.407], [0.539, 9.788, 4.984], [2.496, 9.483, 0.324], [4.534, 9.179, 9.019], [6.307, 3.34, 1.073], [8.939, 5.472, 5.632], [2.441, 6.743, 1.548], [8.083, 0.15, 7.302], [8.966, 8.237, 6.406], [5.225, 5.775, 2.703], [3.997, 1.498, 1.169]], "Ta": [[0.213, 1.477, 3.575], [7.263, 9.725, 10.369], [0.018, 10.68, 9.166], [3.843, 1.483, 4.551], [1.084, 2.655, 0.347], [4.579, 4.691, 5.979], [2.503, 5.309, 9.054], [10.355, 5.106, 2.526]], "Y": [[6.977, 0.873, 3.181], [9.878, 9.958, 1.736]]}}, "run_times": ["a learned potential's quench at 7 K/ps in LAMMPS, 4 melts to a run, 4 runs (402 atoms): 3,258 to 3,623 s each on 4 vCPUs (AMD EPYC).", "a learned potential's quench of 6 small cells in LAMMPS (81 atoms): 297 s on 4 vCPUs (AMD EPYC).", "r²SCAN relaxation, 6 runs (78 to 81 atoms): 41 to 71 s each on 16 vCPUs (AMD EPYC, Intel Xeon).", "r²SCAN single point, 6 runs (78 to 81 atoms): 7 to 16 s each on 16 vCPUs (AMD EPYC, Intel Xeon).", "HSE06 single point, 6 runs (78 to 81 atoms): 13 to 28 s each on 16 vCPUs (AMD EPYC, Intel Xeon)."]}